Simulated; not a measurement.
{"reaction": "Cu(iPr-amd) + O → Cu(CH3CH(CH3)NC(CH2)NCH(CH3)CH3) + OH", "what": "Abstraction in the gas: O takes H from C.", "abbreviations": {"iPr-amd": "N,N'-diisopropylacetamidinate, C8H17N2"}, "about": "One reaction of two uncharged molecules in the gas. The first is a precursor for atomic layer or chemical vapour deposition, a fragment of one or the product of its earlier exchanges, and the other a co-reactant, etchant, by-product or radical that it may meet. Such reactions run where doses overlap, and are only analogues of those on a surface. The reaction was listed by rule, so the same pair may react faster in another way, and its molecules may never have been made. Each is taken as a monomer, though some, such as BH3 and many of Al's, dimerise. Formulas show which atoms are joined, and no multiple bonds.", "method": {"program": "PySCF 2.15.1, in Gaussian basis sets with density fitting. Elements beyond Kr have scalar-relativistic core potentials, and lighter ones no relativity.", "search": "The learned potential OrbMol-v2 searched each molecule's shapes, conformers and spins. It sought the path from random guesses with the bonds half made, and by drawing the free molecules together, and followed each saddle down on both sides. Isomers of one complex are taken to interconvert freely.", "structures": "The lowest few forms of each molecule and the lowest path's saddles were relaxed in ωB97X-D3(BJ), in def2-TZVP with def2-SVP on C and H. So were that path's intermediates, and the reactants' complex and the deepest one where the potential binds them by over 34 kJ/mol, in one whole spin. That functional also gave the harmonic vibrations (by finite differences), the dipoles, the Mayer bond orders and the Hirshfeld charges, whose free atoms are spherical, spin-restricted Hartree–Fock ones.", "energies": "Single points on those structures in def2-TZVPD, with no counterpoise correction. ωB97M-V is the main method, and each molecule has the spin that is lowest in it. Open shells are unrestricted, and so is a singlet saddle, pair's complex or molecule with a partly filled d shell, where ωB97X-D3(BJ) finds that lower. Those states were tested for stability only in that functional, from which the others start. The d⁰ molecules of Cr, Ru and Os were tested too, unless a doubt says otherwise, but are taken as open shells only where all four functionals prefer that by 8 kJ/mol or more, since exact exchange favours it. Other singlet molecules are restricted and untested. r²SCAN has no exact exchange, and usually puts barriers too low. Spin–orbit coupling is left out, but for the levels of free O, OH and halogen atoms, which are from separate first-order PBE0 runs in our DFT code.", "thermal_terms": "Ideal gases at 1 bar, of rigid rotors with unscaled harmonic vibrations, each in one conformer. The entropy of modes under about 100 cm⁻¹ is damped by Grimme's formula. All the methods share these terms.", "rates": "Transition-state theory from the free reactants over each saddle, with Eckart's tunnelling. That is in series with their meeting, as hard spheres 5 Å across, and with the products' parting, by detailed balance with such a meeting (or for a single product, with its falling apart at kT/h). They're forward rates, in the limit of high pressure, with any complex in a steady state. An error of 10 kJ/mol changes one eightfold at 300 °C. The shared entropies' error can be tenfold too, and isn't in the spread."}, "known_errors": ["Against measurements on small molecules, ωB97M-V missed three of our five marks. Its reaction enthalpies are off by 7 kJ/mol on average (8%) in 27 cases with no transition metal, which passed, and by 20 (24%) in 14 with one, which missed. Its 16 rates of abstraction are off threefold on average, which passed. Its 12 other rates are off twentyfold, and their changes between like cases by 106%, which missed. The worst are its only two of transition metals: Ti(NMe2)4 with NH3 is ten million times too slow, for no known reason, and Fe(CO)4 with H2, which changes spin, 20,000 times too fast. Its 20 activation energies are off by 7 kJ/mol (42%), which missed. In that order CCSD(T), which lacks that Ti case, is off by 6%, 16%, elevenfold, eightfold and 21%. Four more cases have no calculated rate. Nearly all the rates are of silanes and germanes, and none is of Mo, W, Ru, Rh or Ir, nor of an exchange between centres, a silylation, an addition to an oxo or a transfer of O.", "In 47 random cases with a rate, most of them small, a separate search from other random starts gave one over ten times higher in 1 (2%), by 300,000 times, and over ten times lower in 2.", "DFT refines only the potential's lowest saddle for a stage, unless that fails. "], "molecules": {"Cu(iPr-amd)": {"spin": "singlet", "reacting_bonds": ["C–H 1.10 Å, order 0.94"], "charges_e": ["Cu +0.36", "C -0.11"], "dipole_D": 0.46, "symmetry_number": 2}, "O": {"spin": "triplet", "dipole_D": 0.0, "symmetry_number": 1}, "Cu(CH3CH(CH3)NC(CH2)NCH(CH3)CH3)": {"spin": "doublet", "charges_e": ["Cu +0.37"], "dipole_D": 0.56, "symmetry_number": 2}, "OH": {"spin": "doublet", "reacting_bonds": ["O–H 0.98 Å, order 0.99"], "charges_e": ["O -0.17"], "dipole_D": 1.75, "symmetry_number": 1}}, "reaction_enthalpy_at_298_K_kJ_mol": {"ωB97M-V": -25.4, "PW6B95-D3(BJ)": -28.2, "PBE0-D3(BJ)": -34.6, "r²SCAN-D4": -57.6, "range": "32.2 kJ/mol, 88% of their mean size", "signs": "agree"}, "of_which_zero_point_kJ_mol": -14.2, "reaction_entropy_at_298_K_J_mol_K": 23.1, "ωB97M-V_reaction_free_energy_at_1_bar_kJ_mol": {"100 °C": -34.1, "200 °C": -36.7, "300 °C": -39.5, "400 °C": -42.3}, "paths": [{"whole_spin": "triplet", "tries": 296, "path": "The lowest found. A lower one may exist.", "stages": [{"saddle_between": "the reactants' complex and the products' complex, by descents on the potential, whose saddle is like this one", "imaginary_mode_cm-1": "2049i", "enthalpy_over_the_free_reactants_at_298_K_kJ_mol": {"ωB97M-V": -107.5, "PW6B95-D3(BJ)": -130.0, "PBE0-D3(BJ)": -143.1, "r²SCAN-D4": -215.8, "range": "108.3 kJ/mol, 73% of their mean size", "signs": "agree"}, "of_which_zero_point_kJ_mol": -11.4, "entropy_at_298_K_J_mol_K": -133.9, "parting": ["C–H 1.34 Å, order 0.52"], "forming": ["O–H 1.21 Å, order 0.46"], "other_bonds_between_the_two": ["Cu–O 1.82 Å, order 0.89"], "charge_on_the_first_reactants_atoms_e": 0.43, "spin_on_them": 1.36, "structure_Å": "Cu 0.00 0.00 0.00; C -0.87 2.36 -1.00; H -1.67 1.77 -1.46; H -0.91 1.94 0.27; H -1.14 3.42 -0.92; C 0.49 2.08 -1.57; N 0.88 0.74 -1.44; C 2.25 0.38 -1.82; H 2.91 1.24 -1.63; C 2.68 -0.82 -0.99; H 2.68 -0.57 0.09; H 3.70 -1.14 -1.26; H 2.00 -1.67 -1.15; C 2.28 0.07 -3.32; H 1.98 0.96 -3.90; H 3.30 -0.21 -3.63; H 1.59 -0.76 -3.56; N 1.30 2.92 -2.11; C 0.94 4.32 -2.28; H -0.15 4.44 -2.41; C 1.37 5.10 -1.03; H 1.15 6.17 -1.15; H 2.45 4.98 -0.87; H 0.84 4.73 -0.13; C 1.63 4.85 -3.53; H 1.38 5.91 -3.71; H 2.73 4.76 -3.43; H 1.33 4.27 -4.42; O -0.81 1.13 1.17"}], "lowest_complexes_found": [{"what": "the products' complex", "enthalpy_over_the_free_reactants_at_298_K_kJ_mol": {"ωB97M-V": -306.6, "PW6B95-D3(BJ)": -314.2, "PBE0-D3(BJ)": -326.8, "r²SCAN-D4": -386.6, "range": "80.0 kJ/mol, 24% of their mean size", "signs": "agree"}, "entropy_at_298_K_J_mol_K": -118.9, "parting": ["C–H 5.99 Å, order 0.00"], "forming": ["O–H 0.96 Å, order 0.95"], "other_bonds_between_the_two": ["Cu–O 1.79 Å, order 1.06"], "charge_on_the_first_reactants_atoms_e": 0.5, "spin_on_them": 1.85}, {"what": "the reactants' complex", "enthalpy_over_the_free_reactants_at_298_K_kJ_mol": {"ωB97M-V": -250.1, "PW6B95-D3(BJ)": -257.1, "PBE0-D3(BJ)": -267.4, "r²SCAN-D4": -326.4, "range": "76.3 kJ/mol, 28% of their mean size", "signs": "agree"}, "entropy_at_298_K_J_mol_K": -111.6, "parting": ["C–H 1.10 Å, order 0.94"], "forming": ["O–H 6.02 Å, order 0.00"], "other_bonds_between_the_two": ["Cu–O 1.76 Å, order 1.12"], "charge_on_the_first_reactants_atoms_e": 0.36, "spin_on_them": 0.86}]}], "rates": {"°C": [100, 200, 300, 400], "log10_rate_constant_cm3_per_molecule_and_s": {"ωB97M-V": [-9.2, -9.2, -9.1, -9.1], "PW6B95-D3(BJ)": [-9.2, -9.2, -9.1, -9.1], "PBE0-D3(BJ)": [-9.2, -9.2, -9.1, -9.1], "r²SCAN-D4": [-9.2, -9.2, -9.1, -9.1], "range": [0.0, 0.0, 0.0, 0.0]}, "ωB97M-V_log10_chance_per_collision": [0.0, 0.0, 0.0, 0.0], "ωB97M-V_limited_at_300_°C_by": "the reactants' meeting, so this is only a ceiling, and the need to line up can make the real rate far lower", "ωB97M-V_tunnelling_factor_at_the_highest_saddle": [1.0, 1.0, 1.0, 1.0]}, "doubts": ["Some of these results are doubtful; see the notes after them."], "notes_on_the_results": {"doubts": ["Its highest saddle lies below the free reactants in electronic energy, where transition-state theory overstates the rate. No barrier was sought on the way into the complex before it.", "At 100 °C and 1 bar a complex's free energy in ωB97M-V is 228 kJ/mol under both the free reactants' and the products'. So once collisions have cooled it the pair can be held there, and the products may come far more slowly than this rate, which counts only free reactants."]}, "run_times": ["search over shapes, conformers and spins, with the learned potential OrbMol-v2, 2 runs (27 to 28 atoms): 110 to 116 s each on 16 vCPUs (AMD EPYC).", "ωB97X-D3(BJ) relaxations and vibrations, and single points in four functionals, in PySCF, 2 runs (27 to 28 atoms): 2,602 to 4,767 s each on 16 vCPUs (AMD EPYC).", "ωB97X-D3(BJ) relaxations and vibrations, and single points in four functionals, in PySCF, 2 runs (1 to 2 atoms): 5 to 7 s each on 4 vCPUs (AMD EPYC).", "search over shapes, conformers and spins, with the learned potential OrbMol-v2 (2 atoms): 9 s on 4 vCPUs (Intel Xeon).", "search for a reaction's path, with the learned potential OrbMol-v2, 2 runs (29 atoms): 854 to 1,205 s each on 16 vCPUs (Intel Xeon).", "ωB97X-D3(BJ) saddle search and vibrations, and single points in four functionals, in PySCF (29 atoms): 3,956 s on 16 vCPUs (AMD EPYC).", "ωB97X-D3(BJ) relaxation of a complex, its vibrations, and single points in four functionals, in PySCF, 2 runs (29 atoms): 7,043 to 7,303 s each on 16 vCPUs (AMD EPYC, Intel Xeon)."]}